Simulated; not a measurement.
{"series": "Adsorption of compounds of W on Si(111), with one Cl on each top Si atom", "what_changes": "the ligands", "about": "These values are gathered from the members' own records, and the series may have further members that aren't given here. A pair of members is compared in the methods that have both. The methods disagree on it if two put it in opposite orders, each by more than any stated margin, and it's otherwise too close to tell if one is within that margin. Signs are counted likewise. A percentage is null where the mean size is within the margin. Agreement between methods doesn't show that they're right.", "quantities": [{"quantity": "adsorption energy, in eV", "methods_and_checks": ["Plane-wave PAW DFT, with one adsorbate in a periodic slab's cell. A learned potential proposed the poses, r²SCAN+rVV10 relaxed the best, and the other functionals took its lowest structure, which they relaxed again on metals and left as it was elsewhere, so another form may be lower in them. Each value is for the lowest structure found in which the adsorbate stays whole, counted from the clean slab and the free adsorbate, and is negative for binding. A member that reacted in every start, or in effect in its lowest structure, is missing. Reactions weren't searched for and no barrier was calculated, so a member with no remark on a lower product may be only metastable too. Members can also differ in their cell, as each one's coverage shows, and unlike surfaces in their slab's thickness and in how fully they're ended."], "members": [{"member": "WCl5", "note": "0.9 per nm²; no bond to the surface; its class is unchecked against measurements", "r²SCAN+rVV10": -0.37, "rev-vdW-DF2": -0.33, "RPBE-D3": -0.35, "HSE06-D3": -0.49, "ωB97M-V": -0.42}, {"member": "W(CO)6", "note": "0.9 per nm²; no bond to the surface; its class is unchecked against measurements", "r²SCAN+rVV10": -0.33, "rev-vdW-DF2": -0.28, "RPBE-D3": -0.31, "HSE06-D3": -0.39, "ωB97M-V": -0.36}, {"member": "W(NtBu)2(NMe2)2", "note": "0.7 per nm²; no bond to the surface; its class is unchecked against measurements; its own record has a doubt", "r²SCAN+rVV10": -0.65, "rev-vdW-DF2": -0.59, "RPBE-D3": -0.61, "HSE06-D3": -0.72}], "agreement": {"margin": 0.05, "all methods": {"on_each_member's_sign": {"agree": 3, "disagree": 0}, "on_each_pair's_order": {"agree": 2, "disagree": 0, "too_close_to_tell": 1}}, "rev-vdW-DF2 against r²SCAN+rVV10": {"on_each_member's_sign": {"agree": 3, "disagree": 0}, "on_each_pair's_order": {"agree": 2, "disagree": 0, "too_close_to_tell": 1}, "mean_difference": 0.05, "mean_absolute_difference_as_percent_of_the_mean_size": 11.1, "mean_absolute_difference_in_changes_between_members_as_percent_of_their_mean_size": 6.3}, "RPBE-D3 against r²SCAN+rVV10": {"on_each_member's_sign": {"agree": 3, "disagree": 0}, "on_each_pair's_order": {"agree": 2, "disagree": 0, "too_close_to_tell": 1}, "mean_difference": 0.0267, "mean_absolute_difference_as_percent_of_the_mean_size": 5.9, "mean_absolute_difference_in_changes_between_members_as_percent_of_their_mean_size": 6.3}, "HSE06-D3 against r²SCAN+rVV10": {"on_each_member's_sign": {"agree": 3, "disagree": 0}, "on_each_pair's_order": {"agree": 2, "disagree": 0, "too_close_to_tell": 1}, "mean_difference": -0.0833, "mean_absolute_difference_as_percent_of_the_mean_size": 18.5, "mean_absolute_difference_in_changes_between_members_as_percent_of_their_mean_size": 18.8}, "ωB97M-V against r²SCAN+rVV10": {"on_each_member's_sign": {"agree": 2, "disagree": 0}, "on_each_pair's_order": {"agree": 0, "disagree": 0, "too_close_to_tell": 1}, "mean_difference": -0.04, "mean_absolute_difference_as_percent_of_the_mean_size": 11.4, "mean_absolute_difference_in_changes_between_members_as_percent_of_their_mean_size": null}}}]}